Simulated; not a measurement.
{"material": "R-3m YOF(0001) on P6₃/mmc BN(0001)", "family": "junctions of semiconductors and insulators", "design": {"substrate": "BN", "film": "YOF", "fit": 1}, "method": "One abrupt interface between two stoichiometric slabs in vacuum, at 0 K, with the film strained to the substrate. Indices are on the axes of each space group's standard setting. Each crystal was relaxed beforehand in r²SCAN+rVV10 in VASP. The learned potential PET-MAD ranked its faces and endings, and with D3 chose the arrangement, and but for magnetic metals and some other magnets set the film's thinning and inner displacements and each slab's far face, which DFT holds as they are. r²SCAN+rVV10 in our DFT code (PAW, 480 eV, dipole correction) relaxed up to 6 Å on each side of the interface, and the same atoms of each slab alone, for up to three pairs of endings. The values are those of the pair with the highest work of separation less the cost of its two cuts, which is the potential's less what the bare slabs gain in DFT. Band edges are those of the unstrained bulk crystals in HSE06, plus any spin–orbit shift from r²SCAN in VASP, lined up by the atoms' potentials in each slab's middle, and followed to the interface along any field there.", "check_against_measurements": {"summary": "The valence offsets were compared with published measurements on 103 pairs, whatever face was measured, and the conduction offsets on 40, many of them derived from measured gaps. They were 0.91 and 0.93 eV off (root mean square). Half of the valence offsets were within 0.38 eV, but 19 missed by over 1 eV, and the worst by 3.9 eV. Sorted afterwards, those with a face that is said to be made neutral by a partly filled plane, or with a warning of a field, did no better than predicting no change, and those with a gap of over 6 eV were about 1.2 eV off. The work and the dipole are unchecked. About a fifth of the library was added after this comparison: most of its magnets, ordered alloys and semimetals, every crystal of over 24 atoms, and those with Pr, Nd or a noble gas.", "properties": {"valence offset": {"bar": "missed, with a mean error in a change of 0.92 eV, against a bar of 0.35 and 1.76 for predicting no change", "least_change_taken_as_resolved": "0.95 eV"}, "conduction offset": {"bar": "missed, with a mean error in a change of 0.70 eV, against a bar of 0.35 and 1.42 for predicting no change", "least_change_taken_as_resolved": "0.95 eV"}}}, "known_limit": "Our DFT code often warns that a k-mesh, which is shifted off Γ, lacks the crystal's symmetry. For 107 bulk crystals with that warning, the HSE06 gaps were within 0.1 eV of VASP's. Its effect on the slabs is untested.", "warnings": ["Nothing tests how far the two crystals would react in time, or whether this interface could be grown. Other faces, endings or oxygen contents can give very different values."], "substrate": {"formula": "BN", "space_group": "P6_3/mmc", "lattice_lengths_A": [2.502, 2.502, 6.471], "face": "(0001)", "cells_in_the_ending": 1, "outer_planes_before_relaxing": "BN, BN at 3.2 Å", "on_the_relaxed_bare_face": "each element's outermost atom lies at a depth of 0.0 Å for B and 0.0 Å for N", "hse06_gap_eV": 5.52, "r2scan_rvv10_gap_without_spin_orbit_coupling_eV": 4.72, "spin_orbit_coupling_included": false, "bare_ionisation_energy_eV": 6.59, "bare_electron_affinity_eV": 1.07}, "film": {"formula": "YOF", "space_group": "R-3m", "lattice_lengths_A": [3.786, 3.786, 18.832], "face": "(0001)", "cells_in_the_ending": 1, "outer_planes_before_relaxing": "F, Y at 1.0 Å, O at 1.6 Å", "on_the_relaxed_bare_face": "each element's outermost atom lies at a depth of 0.0 Å for F, 1.0 Å for Y and 1.6 Å for O", "note": "The lattice lengths are the unstrained crystal's, and the bare levels the strained film's.", "hse06_gap_eV": 6.66, "r2scan_rvv10_gap_without_spin_orbit_coupling_eV": 5.47, "spin_orbit_coupling_included": true, "bare_ionisation_energy_eV": 7.49, "bare_electron_affinity_eV": 0.83}, "fit": "3 cells of YOF(0001) on 7 of BN(0001), with [1-100] along [5-4-10], in 38.0 Å² and 138 atoms; the film is strained by +1.0% and +1.0% in the plane and −0.8% along its normal", "values": {"valence_offset_eV": -0.86, "conduction_offset_eV": 0.28, "work_of_separation_J_per_m2": 0.31, "shortest_distance_across_A": 2.92, "interface_dipole_eV": 0.04, "alignment": "straddling (type I), with the lower conduction edge in BN and the higher valence edge in BN"}, "standard_errors": {}, "definitions": {"valence_offset_eV": "The film's valence edge less the substrate's.", "conduction_offset_eV": "The film's conduction edge less the substrate's.", "work_of_separation_J_per_m2": "The energy to part the interface into two relaxed slabs, with the film still strained.", "shortest_distance_across_A": "The shortest distance between an atom of the substrate and one of the film.", "interface_dipole_eV": "How far joining raises the film's levels against the substrate's, from where a common vacuum level puts them."}, "search": ["the learned potential PET-MAD, with D3's dispersion, relaxed 32 placings, and has a work of separation of 0.38 J/m² for this one", "BN ends, before relaxing and in one cell of its face, in BN, BN at 3.2 Å", "YOF ends, before relaxing and in one cell of its face, in F, Y at 1.0 Å, O at 1.6 Å"], "other_endings": [], "bonding": "shortest distance across 2.92 Å (F–B, the film's atom first); contacts within 1.17 times their covalent radii and 0.7 Å of both atoms' shortest: none", "structure": {"cell_A": [[-1.251, 6.501, 0.0], [-5.005, -4.334, 0.0], [0.0, 0.0, 50.4]], "symbols": "B N B N B N B N B N B N B N B N B N B N B N B N B N B N B N B N B N B N B N B N B N B N B N B N B N B N B N B N B N B N B N B N B N B N B N B N B N B N B N B N B N B N F Y O O Y F F Y O O Y F F Y O O Y F F Y O O Y F F Y O O Y F F Y O O Y F F Y O O Y F F Y O O Y F F Y O O Y F", "substrate_atoms": 84, "positions_from_the_learned_potential_A": [[-3.74, -0.72, 6.8], [-2.49, -1.44, 6.8], [-2.51, -1.45, 10.12], [-3.76, -0.73, 10.12], [-3.75, -0.72, 13.49], [-2.5, -1.44, 13.49], [-2.5, -1.44, 16.73], [-3.75, -0.72, 16.73], [-3.75, -0.72, 20.09], [-2.5, -1.44, 20.09], [-2.51, -1.44, 23.39], [-3.76, -0.72, 23.34], [-4.99, 1.44, 6.8], [-3.74, 0.72, 6.8], [-3.76, 0.71, 10.12], [-5.01, 1.44, 10.12], [-5.0, 1.44, 13.49], [-3.75, 0.72, 13.49], [-3.75, 0.72, 16.73], [-5.0, 1.44, 16.73], [-5.0, 1.45, 20.09], [-3.75, 0.73, 20.08], [-3.76, 0.73, 23.34], [-5.01, 1.45, 23.35], [-2.49, 1.44, 6.8], [-1.23, 0.72, 6.8], [-1.26, 0.71, 10.12], [-2.51, 1.44, 10.12], [-2.5, 1.44, 13.49], [-1.25, 0.72, 13.49], [-1.25, 0.72, 16.73], [-2.5, 1.44, 16.73], [-2.5, 1.45, 20.09], [-1.25, 0.73, 20.09], [-1.25, 0.73, 23.39], [-2.5, 1.45, 23.36], [-3.74, 3.61, 6.8], [-2.49, 2.89, 6.8], [-2.51, 2.88, 10.12], [-3.76, 3.6, 10.12], [-3.75, 3.61, 13.49], [-2.5, 2.89, 13.49], [-2.5, 2.89, 16.73], [-3.75, 3.61, 16.73], [-3.75, 3.62, 20.09], [-2.5, 2.9, 20.09], [-2.5, 2.89, 23.39], [-3.75, 3.62, 23.4], [-4.99, -2.89, 6.8], [-4.99, 2.89, 6.8], [-5.01, 2.88, 10.12], [-5.01, -2.9, 10.12], [-5.0, -2.89, 13.49], [-5.0, 2.89, 13.49], [-5.0, 2.89, 16.73], [-5.0, -2.89, 16.73], [-5.0, -2.88, 20.09], [-5.0, 2.9, 20.09], [-5.0, 2.89, 23.39], [-5.01, -2.88, 23.41], [-1.23, 3.61, 6.8], [-4.99, -1.44, 6.8], [-5.01, -1.45, 10.12], [-1.26, 3.6, 10.12], [-1.25, 3.61, 13.49], [-5.0, -1.44, 13.49], [-5.0, -1.44, 16.73], [-1.25, 3.61, 16.73], [-1.25, 3.62, 20.09], [-5.0, -1.44, 20.09], [-5.01, -1.44, 23.38], [-1.25, 3.62, 23.39], [-1.23, -0.72, 6.8], [-1.23, 5.06, 6.8], [-1.26, 5.05, 10.12], [-1.26, -0.73, 10.12], [-1.25, -0.72, 13.49], [-1.25, 5.06, 13.49], [-1.25, 5.06, 16.73], [-1.25, -0.72, 16.73], [-1.25, -0.72, 20.09], [-1.25, 5.06, 20.08], [-1.25, 5.07, 23.38], [-1.26, -0.72, 23.4], [-2.49, 4.5, 43.6], [-5.83, 1.61, 42.56], [-1.65, 0.17, 42.0], [-5.83, 1.61, 40.32], [-4.16, 3.06, 39.76], [-2.49, 4.5, 38.72], [-5.41, -0.55, 37.36], [-2.49, 4.5, 36.33], [-5.83, 1.61, 35.78], [-2.49, 4.5, 34.07], [-5.83, 1.61, 33.53], [-1.66, 0.17, 32.49], [-5.83, 1.61, 31.1], [-4.16, 3.05, 30.09], [-2.49, 4.5, 29.52], [-5.41, -0.56, 27.83], [-2.49, 4.5, 27.29], [-5.83, 1.61, 26.23], [-3.74, 0.89, 43.6], [-2.07, 2.33, 42.56], [-4.16, 3.06, 42.0], [-2.07, 2.33, 40.32], [-5.41, -0.55, 39.76], [-3.74, 0.89, 38.72], [-1.66, 0.17, 37.36], [-3.74, 0.89, 36.33], [-2.07, 2.33, 35.78], [-3.74, 0.89, 34.07], [-2.07, 2.33, 33.53], [-4.16, 3.06, 32.49], [-2.08, 2.33, 31.1], [-5.41, -0.55, 30.09], [-3.74, 0.89, 29.52], [-1.66, 0.17, 27.83], [-3.74, 0.89, 27.28], [-2.08, 2.34, 26.22], [-4.99, -2.72, 43.6], [-3.32, -1.28, 42.56], [-5.41, -0.56, 42.0], [-3.32, -1.28, 40.32], [-1.66, 0.17, 39.76], [-4.99, -2.72, 38.72], [-4.16, 3.06, 37.36], [-4.99, -2.72, 36.33], [-3.32, -1.28, 35.78], [-4.99, -2.72, 34.07], [-3.32, -1.28, 33.53], [-5.41, -0.55, 32.49], [-3.32, -1.28, 31.1], [-1.66, 0.17, 30.09], [-4.99, -2.72, 29.53], [-4.16, 3.05, 27.83], [-4.99, -2.72, 27.31], [-3.31, -1.28, 26.22]], "relaxed_positions_A": [[-3.74, -0.72, 6.8], [-2.49, -1.44, 6.8], [-2.51, -1.45, 10.12], [-3.76, -0.73, 10.12], [-3.75, -0.72, 13.49], [-2.5, -1.44, 13.49], [-2.5, -1.44, 16.73], [-3.75, -0.72, 16.73], [-3.75, -0.72, 20.06], [-2.5, -1.44, 20.05], [-2.51, -1.44, 23.38], [-3.76, -0.72, 23.32], [-4.99, 1.44, 6.8], [-3.74, 0.72, 6.8], [-3.76, 0.71, 10.12], [-5.01, 1.44, 10.12], [-5.0, 1.44, 13.49], [-3.75, 0.72, 13.49], [-3.75, 0.72, 16.73], [-5.0, 1.44, 16.73], [-5.0, 1.45, 20.06], [-3.75, 0.73, 20.05], [-3.76, 0.73, 23.32], [-5.01, 1.45, 23.33], [-2.49, 1.44, 6.8], [-1.23, 0.72, 6.8], [-1.26, 0.71, 10.12], [-2.51, 1.44, 10.12], [-2.5, 1.44, 13.49], [-1.25, 0.72, 13.49], [-1.25, 0.72, 16.73], [-2.5, 1.44, 16.73], [-2.5, 1.45, 20.06], [-1.25, 0.73, 20.06], [-1.26, 0.73, 23.39], [-2.51, 1.45, 23.35], [-3.74, 3.61, 6.8], [-2.49, 2.89, 6.8], [-2.51, 2.88, 10.12], [-3.76, 3.6, 10.12], [-3.75, 3.61, 13.49], [-2.5, 2.89, 13.49], [-2.5, 2.89, 16.73], [-3.75, 3.61, 16.73], [-3.75, 3.62, 20.05], [-2.5, 2.89, 20.05], [-2.5, 2.89, 23.39], [-3.76, 3.62, 23.4], [-4.99, -2.89, 6.8], [-4.99, 2.89, 6.8], [-5.01, 2.88, 10.12], [-5.01, -2.9, 10.12], [-5.0, -2.89, 13.49], [-5.0, 2.89, 13.49], [-5.0, 2.89, 16.73], [-5.0, -2.89, 16.73], [-5.0, -2.88, 20.06], [-5.0, 2.89, 20.06], [-5.01, 2.89, 23.39], [-5.01, -2.88, 23.43], [-1.23, 3.61, 6.8], [-4.99, -1.44, 6.8], [-5.01, -1.45, 10.12], [-1.26, 3.6, 10.12], [-1.25, 3.61, 13.49], [-5.0, -1.44, 13.49], [-5.0, -1.44, 16.73], [-1.25, 3.61, 16.73], [-1.25, 3.62, 20.05], [-5.0, -1.44, 20.06], [-5.01, -1.44, 23.38], [-1.25, 3.62, 23.39], [-1.23, -0.72, 6.8], [-1.23, 5.06, 6.8], [-1.26, 5.05, 10.12], [-1.26, -0.73, 10.12], [-1.25, -0.72, 13.49], [-1.25, 5.06, 13.49], [-1.25, 5.06, 16.73], [-1.25, -0.72, 16.73], [-1.25, -0.72, 20.06], [-1.25, 5.06, 20.05], [-1.25, 5.06, 23.38], [-1.25, -0.72, 23.4], [-2.49, 4.51, 43.54], [-5.83, 1.61, 42.5], [-1.65, 0.17, 41.94], [-5.82, 1.61, 40.26], [-4.16, 3.06, 39.71], [-2.49, 4.5, 38.66], [-5.41, -0.55, 37.3], [-2.49, 4.5, 36.27], [-5.82, 1.61, 35.73], [-2.49, 4.5, 34.01], [-5.83, 1.61, 33.47], [-1.65, 0.17, 32.44], [-5.83, 1.61, 31.07], [-4.16, 3.06, 30.04], [-2.49, 4.5, 29.49], [-5.41, -0.55, 27.81], [-2.49, 4.5, 27.26], [-5.83, 1.61, 26.23], [-3.74, 0.89, 43.54], [-2.07, 2.34, 42.5], [-4.16, 3.06, 41.94], [-2.07, 2.34, 40.26], [-5.41, -0.55, 39.71], [-3.74, 0.89, 38.66], [-1.65, 0.17, 37.3], [-3.74, 0.89, 36.27], [-2.07, 2.34, 35.73], [-3.74, 0.89, 34.01], [-2.07, 2.34, 33.47], [-4.16, 3.06, 32.44], [-2.07, 2.34, 31.07], [-5.41, -0.55, 30.04], [-3.74, 0.89, 29.49], [-1.66, 0.17, 27.81], [-3.74, 0.89, 27.26], [-2.07, 2.34, 26.23], [-4.99, -2.72, 43.54], [-3.32, -1.28, 42.5], [-5.41, -0.55, 41.94], [-3.32, -1.28, 40.26], [-1.66, 0.17, 39.71], [-4.99, -2.72, 38.66], [-4.16, 3.06, 37.3], [-4.99, -2.72, 36.27], [-3.32, -1.28, 35.73], [-4.99, -2.72, 34.01], [-3.32, -1.28, 33.47], [-5.41, -0.55, 32.44], [-3.32, -1.28, 31.07], [-1.65, 0.17, 30.04], [-4.99, -2.72, 29.49], [-4.16, 3.06, 27.81], [-4.99, -2.72, 27.25], [-3.32, -1.28, 26.23]], "largest_force_eV_per_A": 0.068}, "run_times": ["structure search with the learned potential PET-MAD and D3 (138 atoms): 592 s on 16 vCPUs (AMD EPYC).", "r²SCAN+rVV10 potentials and edges of a bulk crystal in our DFT code, 2 runs (4 to 6 atoms): 3 to 11 s each on 16 vCPUs (AMD EPYC).", "HSE06 band edges of a bulk crystal in our DFT code, 2 runs (4 to 6 atoms): 4 to 9 s each on 16 vCPUs (AMD EPYC).", "r²SCAN+rVV10 relaxation of a slab in our DFT code, 3 runs (54 to 138 atoms): 32 to 243 s each on 16 vCPUs (AMD EPYC).", "r²SCAN+rVV10 single point of a slab in our DFT code, 3 runs (54 to 138 atoms): 17 to 100 s each on 16 vCPUs (AMD EPYC)."]}